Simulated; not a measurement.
{"formula": "Li3CuAt4", "space_group": "I-42m", "property": "orbital make-up of the electronic states", "method": {"name": "r²SCAN+rVV10, with Löwdin's projections of the states", "program": "our DFT code", "known_error": "In our tests on 61 crystals, our DFT code and VASP agreed within 0.05 eV on a centre and 1 point on a share nine times in ten, but another choice of orbitals often changes a share by 10 to 60% of itself, and typically moves a centre by 0.1 eV, or by 0.3 for an early metal's d and 0.7 for a metal's p."}, "notes": ["Our DFT code projects the states on free atoms' orbitals, made orthogonal by Löwdin's method, and our own script averages over energy, so counts and shares are approximate.", "A shell's centre is the mean energy of the middle 80% of its filled states, over all its element's atoms, and its marks are the means around their 10% and 90% points. Its count includes its share of the bonds, so a formally empty shell has one too.", "Energies are from the valence-band top, and states are counted down to −12 eV, or −17 for At 6p. A shell may have gaps between its marks, so its centre is a mean and needn't be a level. Weight in a distant band can pull a mark far out, and the centre too.", "The shares of the highest filled and the lowest empty state are means over any states that are degenerate with them. Those within 0.3 eV can differ, since a flatter band nearby can outweigh that state.", "These states are calculated without spin–orbit coupling, which would split At 6p.", "The remaining notes are on the crystal's structure and ground state.", "Nearly all the compounds of At from which the hull is built are copies of like elements' compounds, so a missing competing phase is likelier than usual.", "Spin–orbit coupling, left out unless a result names it, is strong in At. In our r²SCAN tests it raised four astatides' formation energies by 0.2 eV per At atom, lowered KAtF₄'s by as much, and narrowed the astatides' gaps by up to 0.9 eV.", "The gap in r²SCAN+rVV10 is typically 20 to 30% too narrow, by our tests.", "With spin–orbit coupling a gap in r²SCAN+rVV10 is usually too narrow, so it needn't be nearer the real one than the gap without."], "caution": "Some of these results are doubtful; see the notes after them.", "values": {"filled_shells": {"Cu 3d": {"electrons_per_atom": 9.9, "centre_eV": -0.73, "lower_mark_eV": -2.3, "upper_mark_eV": -0.1}, "At 6p": {"electrons_per_atom": 5.6, "centre_eV": -2.31, "lower_mark_eV": -3.4, "upper_mark_eV": -0.9}}, "shares_within_0.3_eV_of_the_valence_band_top_percent": {"Cu 3d": 65, "At 6p": 32, "the rest": 2}, "shares_within_0.3_eV_of_the_conduction_band_bottom_percent": {"At 6p": 6, "the rest": 94}, "shares_of_the_highest_filled_state_percent": {"Cu 3d": 55, "At 6p": 44, "the rest": 1}, "shares_of_the_lowest_empty_state_percent": {"At 6p": 2, "the rest": 98}}, "structure": {"cell": {"a": 6.472, "c": 12.896}, "sites": [["Li", "2a", 0, 0, 0], ["Li", "4d", 0, 0.5, 0.25], ["Cu", "2b", 0, 0, 0.5], ["At", "8i", 0.2409, 0.2409, 0.3786]], "relaxed_in": "r²SCAN+rVV10", "starting_structure": "a guess, made by putting other elements into another crystal's structure, with its cell estimated from like compounds, by learned potentials and a fit to DFT's volumes"}, "ground_state": {"method": "r²SCAN+rVV10", "program": "our DFT code", "energy_above_hull_meV_per_atom": 37, "magnetic_order": "none"}, "notes_on_the_results": {"notes": ["The rest of the states lies in shells that aren't named, such as most elements' outer s, or in no orbital, as between the atoms. At the conduction-band bottom it is so large that the named shells are a poor description. Most metals' empty p shells aren't projected on, so their neighbours' counts and shares take in part of that weight."]}, "run_times": {"this_property": ["Our DFT code, r²SCAN+rVV10 single point with density of states (8 atoms, 5×5×5 k-mesh, 10×10×10 k-mesh for the density of states): 51 s on 16 vCPUs (Intel Xeon)."]}}